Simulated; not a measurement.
{"material": "P4/nmm BaHI(001) on P4₂/mnm TiO₂(100)", "family": "junctions of semiconductors and insulators", "design": {"substrate": "TiO2", "film": "BaHI", "fit": 1}, "method": "One abrupt interface between two stoichiometric slabs in vacuum, at 0 K, with the film strained to the substrate. Indices are on the axes of each space group's standard setting. Each crystal was relaxed beforehand in r²SCAN+rVV10 in VASP. The learned potential PET-MAD ranked its faces and endings, and with D3 chose the arrangement, and but for magnetic metals and some other magnets set the film's thinning and inner displacements and each slab's far face, which DFT holds as they are. r²SCAN+rVV10 in our DFT code (PAW, 480 eV, dipole correction) relaxed up to 6 Å on each side of the interface, and the same atoms of each slab alone, for up to three pairs of endings. The values are those of the pair with the highest work of separation less the cost of its two cuts, which is the potential's less what the bare slabs gain in DFT. Band edges are those of the unstrained bulk crystals in HSE06, plus any spin–orbit shift from r²SCAN in VASP, lined up by the atoms' potentials in each slab's middle, and followed to the interface along any field there.", "check_against_measurements": {"summary": "The valence offsets were compared with published measurements on 103 pairs, whatever face was measured, and the conduction offsets on 40, many of them derived from measured gaps. They were 0.91 and 0.93 eV off (root mean square). Half of the valence offsets were within 0.38 eV, but 19 missed by over 1 eV, and the worst by 3.9 eV. Sorted afterwards, those with a face that is said to be made neutral by a partly filled plane, or with a warning of a field, did no better than predicting no change, and those with a gap of over 6 eV were about 1.2 eV off. The work and the dipole are unchecked. About a fifth of the library was added after this comparison: most of its magnets, ordered alloys and semimetals, every crystal of over 24 atoms, and those with Pr, Nd or a noble gas.", "properties": {"valence offset": {"bar": "missed, with a mean error in a change of 0.92 eV, against a bar of 0.35 and 1.76 for predicting no change", "least_change_taken_as_resolved": "0.95 eV"}, "conduction offset": {"bar": "missed, with a mean error in a change of 0.70 eV, against a bar of 0.35 and 1.42 for predicting no change", "least_change_taken_as_resolved": "0.95 eV"}}}, "warnings": ["Nothing tests how far the two crystals would react in time, or whether this interface could be grown. Other faces, endings or oxygen contents can give very different values."], "substrate": {"formula": "TiO2", "space_group": "P4_2/mnm", "lattice_lengths_A": [4.587, 4.587, 2.957], "face": "(100)", "cells_in_the_ending": 1, "outer_planes_before_relaxing": "O, Ti at 0.9 Å, O at 1.8 Å, O at 2.3 Å", "on_the_relaxed_bare_face": "each element's outermost atom lies at a depth of 0.0 Å for O and 1.0 Å for Ti", "hse06_gap_eV": 3.37, "r2scan_rvv10_gap_without_spin_orbit_coupling_eV": 2.21, "spin_orbit_coupling_included": false, "bare_ionisation_energy_eV": 8.38, "bare_electron_affinity_eV": 5.0}, "film": {"formula": "BaHI", "space_group": "P4/nmm", "lattice_lengths_A": [4.715, 4.715, 7.7], "face": "(001)", "cells_in_the_ending": 1, "outer_planes_before_relaxing": "I, Ba at 1.3 Å, H₂ at 2.6 Å", "on_the_relaxed_bare_face": "each element's outermost atom lies at a depth of 0.0 Å for I, 1.4 Å for Ba and 2.6 Å for H", "note": "The lattice lengths are the unstrained crystal's, and the bare levels the strained film's.", "hse06_gap_eV": 3.49, "r2scan_rvv10_gap_without_spin_orbit_coupling_eV": 3.06, "spin_orbit_coupling_included": true, "bare_ionisation_energy_eV": 6.08, "bare_electron_affinity_eV": 2.59}, "fit": "3 cells of BaHI(001) on 5 of TiO₂(100), with [100] along [010], in 67.8 Å² and 174 atoms; the film is strained by +4.5% and −2.7% in the plane and −0.7% along its normal", "values": {"valence_offset_eV": 2.17, "conduction_offset_eV": 2.28, "work_of_separation_J_per_m2": 0.42, "shortest_distance_across_A": 3.03, "interface_dipole_eV": -0.13, "alignment": "staggered (type II), with the lower conduction edge in TiO₂ and the higher valence edge in BaHI"}, "standard_errors": {}, "definitions": {"valence_offset_eV": "The film's valence edge less the substrate's.", "conduction_offset_eV": "The film's conduction edge less the substrate's.", "work_of_separation_J_per_m2": "The energy to part the interface into two relaxed slabs, with the film still strained.", "shortest_distance_across_A": "The shortest distance between an atom of the substrate and one of the film.", "interface_dipole_eV": "How far joining raises the film's levels against the substrate's, from where a common vacuum level puts them."}, "search": ["the learned potential PET-MAD, with D3's dispersion, relaxed 32 placings, and has a work of separation of 0.61 J/m² for this one", "TiO₂ ends, before relaxing and in one cell of its face, in O, Ti at 0.9 Å, O at 1.8 Å, O at 2.3 Å", "BaHI ends, before relaxing and in one cell of its face, in I, Ba at 1.3 Å, H₂ at 2.6 Å"], "other_endings": [], "bonding": "shortest distance across 3.03 Å (Ba–O, the film's atom first); contacts within 1.17 times their covalent radii and 0.7 Å of both atoms' shortest: Ba–O 5.9 per nm² at 3.03–3.19 Å, I–Ti 2.9 per nm² at 3.15 Å", "structure": {"cell_A": [[0.0, 4.587, 0.0], [-14.787, 0.0, 0.0], [0.0, 0.0, 53.76]], "symbols": "O Ti O O Ti O O Ti O O Ti O O Ti O O Ti O O Ti O O Ti O O Ti O O Ti O O Ti O O Ti O O Ti O O Ti O O Ti O O Ti O O Ti O O Ti O O Ti O O Ti O O Ti O O Ti O O Ti O O Ti O O Ti O O Ti O O Ti O O Ti O O Ti O O Ti O O Ti O O Ti O O Ti O O Ti O O Ti O O Ti O O Ti O O Ti O O Ti O O Ti O I Ba H H Ba I I Ba H H Ba I I Ba H H Ba I I Ba H H Ba I I Ba H H Ba I I Ba H H Ba I I Ba H H Ba I I Ba H H Ba I I Ba H H Ba I", "substrate_atoms": 120, "positions_from_the_learned_potential_A": [[-11.83, 1.71, 6.76], [-10.35, 2.21, 7.73], [-11.83, 3.41, 8.52], [-10.35, 1.0, 9.1], [-11.84, 4.55, 9.98], [-10.35, 3.74, 10.87], [-11.83, 1.45, 11.38], [-10.35, 2.29, 12.29], [-11.83, 3.19, 13.19], [-10.35, 0.9, 13.68], [-11.83, 0.0, 14.58], [-10.35, 3.69, 15.48], [-11.83, 1.4, 15.98], [-10.35, 2.29, 16.88], [-11.83, 3.19, 17.77], [-10.35, 0.9, 18.27], [-11.83, 0.0, 19.17], [-10.36, 3.75, 20.1], [-11.83, 1.46, 20.61], [-10.36, 2.28, 21.46], [-11.83, 3.33, 22.42], [-10.38, 1.14, 22.96], [-11.82, 4.54, 23.79], [-10.27, 4.0, 24.7], [-8.87, 1.71, 6.76], [-7.4, 2.21, 7.73], [-8.87, 3.41, 8.52], [-7.39, 1.0, 9.1], [-8.88, 4.55, 9.98], [-7.39, 3.74, 10.87], [-8.87, 1.45, 11.38], [-7.39, 2.29, 12.29], [-8.87, 3.19, 13.19], [-7.39, 0.9, 13.68], [-8.87, 0.0, 14.58], [-7.39, 3.69, 15.48], [-8.87, 1.4, 15.98], [-7.39, 2.29, 16.88], [-8.87, 3.19, 17.77], [-7.39, 0.9, 18.27], [-8.87, 0.0, 19.17], [-7.39, 3.75, 20.1], [-8.87, 1.43, 20.62], [-7.37, 2.28, 21.46], [-8.87, 3.31, 22.31], [-7.37, 1.14, 22.96], [-8.87, 4.55, 23.6], [-7.48, 4.01, 24.7], [-5.92, 1.71, 6.76], [-4.44, 2.21, 7.73], [-5.91, 3.41, 8.52], [-4.44, 1.0, 9.1], [-5.92, 4.55, 9.98], [-4.44, 3.74, 10.87], [-5.91, 1.45, 11.38], [-4.44, 2.29, 12.29], [-5.91, 3.19, 13.19], [-4.44, 0.9, 13.68], [-5.91, 0.0, 14.58], [-4.44, 3.69, 15.48], [-5.91, 1.4, 15.98], [-4.44, 2.29, 16.88], [-5.91, 3.19, 17.77], [-4.44, 0.9, 18.27], [-5.91, 0.0, 19.17], [-4.44, 3.75, 20.1], [-5.91, 1.46, 20.61], [-4.44, 2.29, 21.5], [-5.91, 3.33, 22.42], [-4.46, 1.12, 22.97], [-5.92, 4.54, 23.8], [-4.39, 4.05, 24.78], [-2.96, 1.71, 6.76], [-1.48, 2.21, 7.73], [-2.95, 3.41, 8.52], [-1.48, 1.0, 9.1], [-2.97, 4.55, 9.98], [-1.48, 3.74, 10.87], [-2.96, 1.45, 11.38], [-1.48, 2.29, 12.29], [-2.96, 3.19, 13.19], [-1.48, 0.9, 13.68], [-2.96, 0.0, 14.58], [-1.48, 3.69, 15.48], [-2.96, 1.4, 15.98], [-1.48, 2.29, 16.88], [-2.96, 3.19, 17.77], [-1.48, 0.9, 18.27], [-2.96, 0.0, 19.17], [-1.48, 3.74, 20.1], [-2.96, 1.44, 20.62], [-1.47, 2.27, 21.44], [-2.97, 3.32, 22.35], [-1.48, 1.15, 22.97], [-2.94, 4.54, 23.68], [-1.48, 3.92, 24.6], [-0.0, 1.71, 6.76], [-13.31, 2.21, 7.73], [-14.78, 3.41, 8.52], [-13.31, 1.0, 9.1], [-0.01, 4.55, 9.98], [-13.31, 3.74, 10.87], [-14.79, 1.45, 11.38], [-13.31, 2.29, 12.29], [0.0, 3.19, 13.19], [-13.31, 0.9, 13.68], [0.0, 0.0, 14.58], [-13.31, 3.69, 15.48], [0.0, 1.4, 15.98], [-13.31, 2.29, 16.88], [0.0, 3.19, 17.77], [-13.31, 0.9, 18.27], [0.0, 0.0, 19.17], [-13.3, 3.75, 20.1], [-14.78, 1.44, 20.62], [-13.3, 2.29, 21.5], [-14.77, 3.32, 22.35], [-13.29, 1.12, 22.96], [-0.01, 4.53, 23.69], [-13.35, 4.06, 24.79], [-13.78, 3.93, 47.0], [-11.31, 1.64, 45.62], [-13.78, 1.64, 44.32], [-11.31, 3.93, 44.33], [-13.78, 3.93, 43.01], [-11.31, 1.64, 41.77], [-13.78, 3.93, 39.32], [-11.31, 1.64, 38.05], [-13.78, 1.64, 36.72], [-11.31, 3.93, 36.73], [-13.77, 3.93, 35.4], [-11.31, 1.64, 34.13], [-13.78, 3.93, 31.68], [-11.29, 1.64, 30.26], [-13.78, 1.65, 29.09], [-11.32, 3.93, 29.05], [-13.8, 3.95, 27.69], [-11.44, 1.68, 26.59], [-8.85, 3.93, 47.0], [-6.38, 1.64, 45.62], [-8.85, 1.64, 44.32], [-6.38, 3.93, 44.33], [-8.85, 3.93, 43.01], [-6.38, 1.64, 41.77], [-8.85, 3.93, 39.32], [-6.38, 1.64, 38.05], [-8.85, 1.64, 36.72], [-6.38, 3.93, 36.73], [-8.85, 3.93, 35.4], [-6.38, 1.64, 34.13], [-8.85, 3.93, 31.68], [-6.41, 1.64, 30.25], [-8.85, 1.64, 28.89], [-6.4, 3.93, 29.04], [-8.85, 3.94, 27.38], [-6.26, 1.68, 26.57], [-3.92, 3.93, 47.0], [-1.46, 1.64, 45.62], [-3.92, 1.64, 44.32], [-1.45, 3.93, 44.33], [-3.92, 3.93, 43.01], [-1.45, 1.64, 41.77], [-3.92, 3.93, 39.32], [-1.45, 1.64, 38.05], [-3.92, 1.64, 36.72], [-1.45, 3.93, 36.73], [-3.92, 3.93, 35.4], [-1.45, 1.64, 34.13], [-3.92, 3.93, 31.68], [-1.46, 1.64, 30.34], [-3.93, 1.65, 29.09], [-1.47, 3.93, 29.14], [-3.9, 3.95, 27.69], [-1.45, 1.66, 26.71]], "relaxed_positions_A": [[-11.83, 1.71, 6.76], [-10.35, 2.21, 7.73], [-11.83, 3.41, 8.52], [-10.35, 1.0, 9.1], [-11.84, 4.55, 9.98], [-10.35, 3.74, 10.87], [-11.83, 1.45, 11.38], [-10.35, 2.29, 12.29], [-11.83, 3.19, 13.19], [-10.35, 0.9, 13.68], [-11.83, 0.0, 14.58], [-10.35, 3.69, 15.48], [-11.83, 1.4, 15.98], [-10.35, 2.29, 16.88], [-11.83, 3.19, 17.77], [-10.35, 0.9, 18.27], [-11.83, 0.0, 19.17], [-10.36, 3.72, 20.06], [-11.83, 1.44, 20.59], [-10.37, 2.27, 21.47], [-11.83, 3.32, 22.39], [-10.37, 1.11, 22.94], [-11.82, 4.53, 23.82], [-10.27, 3.93, 24.65], [-8.87, 1.71, 6.76], [-7.4, 2.21, 7.73], [-8.87, 3.41, 8.52], [-7.39, 1.0, 9.1], [-8.88, 4.55, 9.98], [-7.39, 3.74, 10.87], [-8.87, 1.45, 11.38], [-7.39, 2.29, 12.29], [-8.87, 3.19, 13.19], [-7.39, 0.9, 13.68], [-8.87, 0.0, 14.58], [-7.39, 3.69, 15.48], [-8.87, 1.4, 15.98], [-7.39, 2.29, 16.88], [-8.87, 3.19, 17.77], [-7.39, 0.9, 18.27], [-8.87, 0.0, 19.17], [-7.39, 3.72, 20.06], [-8.87, 1.42, 20.6], [-7.38, 2.27, 21.47], [-8.87, 3.3, 22.28], [-7.37, 1.1, 22.94], [-8.87, 4.53, 23.6], [-7.47, 3.93, 24.65], [-5.92, 1.71, 6.76], [-4.44, 2.21, 7.73], [-5.91, 3.41, 8.52], [-4.44, 1.0, 9.1], [-5.92, 4.55, 9.98], [-4.44, 3.74, 10.87], [-5.91, 1.45, 11.38], [-4.44, 2.29, 12.29], [-5.91, 3.19, 13.19], [-4.44, 0.9, 13.68], [-5.91, 0.0, 14.58], [-4.44, 3.69, 15.48], [-5.91, 1.4, 15.98], [-4.44, 2.29, 16.88], [-5.91, 3.19, 17.77], [-4.44, 0.9, 18.27], [-5.91, 0.0, 19.17], [-4.44, 3.73, 20.06], [-5.91, 1.45, 20.59], [-4.45, 2.29, 21.52], [-5.91, 3.32, 22.39], [-4.46, 1.09, 22.94], [-5.92, 4.53, 23.83], [-4.38, 4.0, 24.75], [-2.96, 1.71, 6.76], [-1.48, 2.21, 7.73], [-2.95, 3.41, 8.52], [-1.48, 1.0, 9.1], [-2.97, 4.55, 9.98], [-1.48, 3.74, 10.87], [-2.96, 1.45, 11.38], [-1.48, 2.29, 12.29], [-2.96, 3.19, 13.19], [-1.48, 0.9, 13.68], [-2.96, 0.0, 14.58], [-1.48, 3.69, 15.48], [-2.96, 1.4, 15.98], [-1.48, 2.29, 16.88], [-2.96, 3.19, 17.77], [-1.48, 0.9, 18.27], [-2.96, 0.0, 19.17], [-1.48, 3.72, 20.06], [-2.96, 1.43, 20.6], [-1.48, 2.25, 21.44], [-2.97, 3.31, 22.31], [-1.48, 1.12, 22.94], [-2.94, 4.52, 23.68], [-1.48, 3.83, 24.54], [-0.0, 1.71, 6.76], [-13.31, 2.21, 7.73], [-14.78, 3.41, 8.52], [-13.31, 1.0, 9.1], [-0.01, 4.55, 9.98], [-13.31, 3.74, 10.87], [-14.79, 1.45, 11.38], [-13.31, 2.29, 12.29], [0.0, 3.19, 13.19], [-13.31, 0.9, 13.68], [0.0, 0.0, 14.58], [-13.31, 3.69, 15.48], [0.0, 1.4, 15.98], [-13.31, 2.29, 16.88], [0.0, 3.19, 17.77], [-13.31, 0.9, 18.27], [0.0, 0.0, 19.17], [-13.3, 3.73, 20.06], [-14.78, 1.43, 20.6], [-13.29, 2.29, 21.53], [-14.77, 3.31, 22.31], [-13.29, 1.09, 22.95], [-0.02, 4.52, 23.69], [-13.36, 4.0, 24.75], [-13.78, 3.89, 46.94], [-11.32, 1.6, 45.55], [-13.79, 1.6, 44.26], [-11.32, 3.89, 44.27], [-13.79, 3.89, 42.95], [-11.32, 1.59, 41.7], [-13.78, 3.89, 39.26], [-11.32, 1.59, 37.98], [-13.78, 1.59, 36.65], [-11.31, 3.89, 36.67], [-13.78, 3.89, 35.33], [-11.32, 1.59, 34.06], [-13.78, 3.89, 31.61], [-11.3, 1.59, 30.34], [-13.76, 1.6, 29.06], [-11.28, 3.88, 28.99], [-13.8, 3.89, 27.75], [-11.46, 1.61, 26.48], [-8.85, 3.89, 46.94], [-6.39, 1.6, 45.55], [-8.86, 1.6, 44.26], [-6.39, 3.89, 44.27], [-8.86, 3.89, 42.95], [-6.39, 1.59, 41.7], [-8.85, 3.89, 39.26], [-6.39, 1.59, 37.98], [-8.86, 1.59, 36.65], [-6.38, 3.89, 36.67], [-8.85, 3.89, 35.33], [-6.39, 1.59, 34.06], [-8.85, 3.89, 31.61], [-6.41, 1.59, 30.34], [-8.85, 1.6, 28.87], [-6.43, 3.88, 28.99], [-8.85, 3.88, 27.5], [-6.25, 1.61, 26.47], [-3.93, 3.89, 46.94], [-1.46, 1.6, 45.55], [-3.93, 1.6, 44.26], [-1.46, 3.89, 44.27], [-3.93, 3.89, 42.95], [-1.46, 1.59, 41.7], [-3.92, 3.89, 39.26], [-1.46, 1.59, 37.98], [-3.93, 1.59, 36.65], [-1.46, 3.89, 36.67], [-3.92, 3.89, 35.33], [-1.46, 1.59, 34.06], [-3.92, 3.89, 31.61], [-1.46, 1.6, 30.39], [-3.94, 1.6, 29.05], [-1.46, 3.89, 29.1], [-3.9, 3.89, 27.74], [-1.45, 1.59, 26.63]], "largest_force_eV_per_A": 0.054}, "run_times": ["structure search with the learned potential PET-MAD and D3 (174 atoms): 400 s on 16 vCPUs (AMD EPYC).", "r²SCAN+rVV10 potentials and edges of a bulk crystal in our DFT code, 2 runs (6 atoms): 4 to 5 s each on 16 vCPUs (AMD EPYC, Intel Xeon).", "HSE06 band edges of a bulk crystal in our DFT code, 2 runs (6 atoms): 6 to 8 s each on 16 vCPUs (AMD EPYC).", "r²SCAN+rVV10 relaxation of a slab in our DFT code, 3 runs (54 to 174 atoms): 135 to 1,069 s each on 16 vCPUs (AMD EPYC, Intel Xeon).", "r²SCAN+rVV10 single point of a slab in our DFT code, 3 runs (54 to 174 atoms): 36 to 242 s each on 16 vCPUs (AMD EPYC)."]}